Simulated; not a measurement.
{"formula": "InSnF7", "space_group": "P2_1/c", "property": "dielectric response", "method": {"name": "r²SCAN perturbation theory, at 0 K", "program": "dft", "known_error": "In our tests against measurements, in r²SCAN, electronic permittivities of main-group and closed-shell compounds were typically 4% too high (65 crystals), and static ones under 20 were 4% off (85, mostly measured at room temperature)."}, "notes": ["The indices and the reflectance, at normal incidence, hold well below the gap and above the vibrations, and the polarisability is by Clausius and Mossotti's relation. A single permittivity is a mean over directions, and the single index and the reflectance follow from the mean electronic permittivity. The principal indices are listed lowest first, and the birefringence is their spread.", "Tensors have x along a and y in the plane of a and b, and a Born tensor is that of the atom at its site's listed position, with a row for each direction of the field. An element's sites are numbered in the structure's order.", "The listed frequencies are harmonic, at Γ and transverse, with each degenerate set given once. Stability away from Γ wasn't calculated.", "The values leave out spin–orbit coupling.", "The remaining notes are on the crystal's structure and ground state.", "The gap of a halide in r²SCAN is typically 25 to 35% too narrow, by our tests."], "structure": {"cell": {"a": 8.558, "b": 5.397, "c": 11.665, "beta": 117}, "sites": [["In", "4e", 0.1848, 0.2394, 0.2654], ["Sn", "4e", 0.2699, 0.738, 0.043], ["F", "4e", 0.0136, 0.7449, 0.9478], ["F", "4e", 0.0337, 0.5909, 0.7325], ["F", "4e", 0.26, 0.5368, 0.182], ["F", "4e", 0.2632, 0.0775, 0.4539], ["F", "4e", 0.2796, 0.0262, 0.1497], ["F", "4e", 0.2933, 0.5543, 0.4141], ["F", "4e", 0.4737, 0.2086, 0.3647]], "relaxed_in": "r²SCAN", "starting_structure": "a guess, made by putting other elements into another crystal's structure, and relaxing or resizing it with learned potentials"}, "values": {"static_permittivity": 6.92, "electronic_permittivity": 2.33, "ionic_permittivity": 4.6, "refractive_index": 1.53, "principal_refractive_indices": [1.523, 1.523, 1.532], "birefringence": 0.009, "reflectance_below_the_gap": 0.043, "electronic_polarisability_Å3_per_formula_unit": 8.79, "static_permittivity_tensor": [[5.97, 0, 0.61], [0, 6.91, 0], [0.61, 0, 7.9]], "electronic_permittivity_tensor": [[2.32, 0, 0], [0, 2.32, 0], [0, 0, 2.34]], "born_charges_e": [{"site": "In", "mean": 3.63, "tensor": [[3.58, 0.11, 0.11], [-0.06, 3.59, 0.04], [-0.02, 0.03, 3.71]]}, {"site": "Sn", "mean": 3.94, "tensor": [[3.87, -0.08, -0.07], [0.1, 3.92, -0.11], [0.08, 0.13, 4.04]]}, {"site": "F1", "mean": -1.01, "tensor": [[-1.07, 0, -0.36], [0.03, -0.69, 0.04], [-0.36, 0.01, -1.25]]}, {"site": "F2", "mean": -1.08, "tensor": [[-1.21, 0.43, -0.06], [0.49, -1.23, 0.02], [-0.03, 0, -0.79]]}, {"site": "F3", "mean": -1.12, "tensor": [[-0.97, -0.4, 0.36], [-0.39, -1.22, 0.47], [0.36, 0.48, -1.16]]}, {"site": "F4", "mean": -1.07, "tensor": [[-0.72, -0.17, 0.14], [-0.15, -1.25, 0.52], [0.11, 0.5, -1.25]]}, {"site": "F5", "mean": -1.1, "tensor": [[-0.96, 0.37, 0.3], [0.36, -1.26, -0.48], [0.3, -0.47, -1.07]]}, {"site": "F6", "mean": -1.06, "tensor": [[-0.77, 0.17, 0.17], [0.17, -1.18, -0.51], [0.15, -0.51, -1.22]]}, {"site": "F7", "mean": -1.14, "tensor": [[-1.75, -0.02, -0.58], [-0.02, -0.67, -0.03], [-0.59, -0.01, -1.0]]}], "infrared_active_frequencies_cm-1": [70, 85, 97, 119, 120, 129, 135, 140, 144, 153, 155, 166, 169, 172, 175, 177, 182, 183, 191, 198, 201, 221, 225, 230, 231, 240, 246, 249, 262, 262, 271, 290, 292, 296, 302, 326, 326, 415, 458, 465, 494, 500, 534, 540, 559, 570, 582, 590, 615, 619, 668], "permittivity_that_each_adds": [0.11, 0.13, 0.01, 0.03, 0.31, 0.14, 0.1, 0.02, 0.06, 0.0, 0.04, 0.23, 1.09, 0.07, 0.0, 0.3, 0.12, 0.01, 0.06, 0.01, 0.25, 0.12, 0.16, 0.1, 0.04, 0.12, 0.14, 0.01, 0.02, 0.09, 0.05, 0.0, 0.0, 0.0, 0.01, 0.02, 0.0, 0.03, 0.0, 0.02, 0.01, 0.01, 0.02, 0.06, 0.16, 0.13, 0.16, 0.02, 0.0, 0.01, 0.0], "other_optical_frequencies_cm-1": [66, 70, 71, 74, 81, 96, 96, 114, 116, 121, 127, 132, 144, 147, 151, 158, 161, 176, 177, 185, 188, 212, 215, 216, 223, 235, 247, 251, 261, 262, 275, 278, 281, 289, 298, 299, 307, 307, 316, 326, 412, 444, 455, 460, 504, 506, 534, 543, 560, 568, 581, 629, 648, 652], "highest_polar_longitudinal_frequency_cm-1": 668}, "ground_state": {"method": "r²SCAN", "program": "dft", "energy_above_hull_meV_per_atom": 0, "magnetic_order": "none"}, "notes_on_the_results": {"notes": ["Of the 4.60 that the ions add to the mean permittivity, 1.09 comes from the vibration at 169 cm⁻¹ (kinetic energy 81% F and 16% In). The lowest vibration that adds 0.1 or more is at 70 cm⁻¹ (77% F and 21% Sn), and adds 0.11. The polar vibrations' mean frequency, weighted by what each adds and taken over inverse squares, is 163 cm⁻¹.", "The lowest optical vibration's kinetic energy is 38% Sn, 31% In and 31% F, and the highest one's 86% F and 14% Sn.", "The structure's symmetry forbids piezoelectricity."]}, "run_times": {"this_property": ["r²SCAN DFPT Γ-point phonons, permittivity and Born charges with their ground state (36 atoms, 24 k-points, further k-points of its own for the field's response): 2.5 min on 16 vCPUs (Intel Xeon)."]}}